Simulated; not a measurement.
{"subject": "a clean grain boundary", "material": "TiB2 (AlB2 type)", "boundary": "(21-33) twin boundary", "method": "Plane-wave PAW DFT in our DFT code, at 0 K, without vibrations or spin–orbit coupling. The cell is a periodic bicrystal of 102 atoms, with two equivalent boundaries about 13 Å apart. r²SCAN relaxed its atoms (to 0.01 eV/Å, from a shaken start in place of the program's test for saddles) and its third vector, with the other two held at r²SCAN's bulk lattice. The boundary's energy is the bicrystal's excess over the perfect crystal, on the same k-points in the plane. The work of separation is the energy to part one boundary into two faces in the same repeat, so it has no plastic work and no larger reconstruction. The faces are as the cut leaves them, and may keep part of the boundary. r²SCAN relaxed the faces on a coarser mesh, and their energy is on the bicrystal's. The values in PBEsol and RPBE are single points on r²SCAN's structures, scaled evenly to each method's own bulk volume. The bicrystal's mesh has 96 k-points, a Gaussian smearing of 0.15 eV is extrapolated to none, and the smooth cutoff's middle is 450 eV in r²SCAN, 450 eV in PBEsol and 450 eV in RPBE. The search for lower electronic states was on for these energies.", "search": "Potentials only proposed the structures. 289 trials, many with annealing, varied the grains' slide and the boundary's number of atoms, in repeats of up to 2 coincidence cells, at the crystal's own composition. Most ran on the learned potential NEP89, and the learned potential PET-MAD ranked the best. The first two searches, which were independent, ended on the same energy. r²SCAN relaxed 4 candidates, and this is the lowest that ended soundly, or the simplest within 0.003 J/m² plus 0.7% of it. The cut is the weakest that the potential found among 88 flat and wavy ones.", "lab_check": "Our energies of conducting compounds' boundaries have no lab check, as we found no usable measurement.", "our_tests": "These are of samples from all our crystals. Of 62 boundaries searched again, about three times as long and from other seeds, 4 fell by 3 to 5% in energy and no other by over 1%. In 30, grains 1.7 times as thick changed the energy by 1.3% on average (at most 6.5%), and the excess volume by 0.03 Å (10% of its mean). Relaxing 13 again, with no symmetry and the program's own tolerances and test for saddles, left 12 within 0.5%, while one grain of the other transformed. On six, VASP's r²SCAN was within 3% of our DFT code's in the work of separation, and in the energy within 4%, or 0.003 J/m² for a twin of 0.02.", "doubts": ["Its work of separation is an upper bound, as a larger repeat or a further search may find a weaker cut."], "geometry": {"relation": "The upper grain is the lower one turned by 180° about the boundary's normal.", "disorientation_deg": 88, "lower_grain's_directions": {"x": "[11-2-3]"}, "r²SCAN_lattice_constants_A": [3.025, 3.025, 3.222], "in_series": ["twins by 180° about the boundary's normal"]}, "boundary_energy_J_m2": {"r²SCAN": 3.642, "PBEsol": 3.745, "RPBE": 3.372}, "work_of_separation_J_m2": {"r²SCAN": 3.22, "PBEsol": 3.67, "RPBE": 2.76}, "agreement": "The methods agree on the sign of the boundary's energy, and span 10% of r²SCAN's value. The methods agree on the sign of the work of separation, and span 28% of r²SCAN's value.", "r²SCAN_plain_faces": {"about": "r²SCAN relaxed the perfect crystal's slab, 14 Å thick or more and in its smallest repeat, at the flat cut on this plane that the potential found weakest. Where the grains' planes differ, it's the mean of their two slabs. The work to those faces is the work of that cleaving less the boundary's energy.", "work_of_cleaving_the_perfect_crystal_J_m2": 6.85, "work_of_separation_to_those_faces_J_m2": 3.21}, "r²SCAN_form": {"about": "A bond joins unlike atoms within 2.97 Å, so any between like atoms go uncounted. An atom is disturbed if its nearest shells, of twelve or more atoms, lie, as a root mean square, over a tenth of the shortest bond from their places in either grain. A hole's radius is the distance from its middle to the nearest nucleus. Counts are for one boundary.", "excess_volume_A3_per_A2": 0.5, "repeat_in_coincidence_cells": 1, "repeat's_area_A2": 35.1, "the_boundary's_plane_is": "no mirror or glide plane", "disturbed_atoms_per_nm2": 51.3, "net_bonds_missing_per_nm2": 28.5, "bonds_cut_in_separation_per_nm2": 22.8, "shortest_distances_A": {"bicrystal": {"B–B": 1.68, "B–Ti": 2.22, "Ti–Ti": 2.8}, "bulk": {"B–B": 1.75, "B–Ti": 2.38, "Ti–Ti": 3.02}}, "roomiest_hole's_radius_A": {"bicrystal": 1.97, "bulk": 1.63}}, "r²SCAN_sites": {"about": "The 12 most disturbed of the boundary's unlike sites, and then the bulk's.", "columns": ["element", "height_over_the_boundary_A", "in_each_repeat", "bonds", "shortest_bond_A", "mean_bond_A", "voronoi_volume_A3", "bader_charge_e"], "rows": [["B", -0.49, 1, 6, 2.33, 2.4, 8.1, -0.85], ["B", -0.76, 1, 5, 2.36, 2.48, 9.5, -0.7], ["B", -0.41, 1, 5, 2.23, 2.31, 9.5, -1.04], ["B", 0.77, 1, 5, 2.37, 2.47, 9.0, -0.66], ["Ti", -0.45, 1, 11, 2.25, 2.35, 10.4, 1.52], ["Ti", -0.98, 1, 10, 2.34, 2.43, 12.5, 1.57], ["Ti", -1.95, 1, 10, 2.29, 2.36, 11.0, 1.45], ["B", -1.18, 1, 5, 2.35, 2.39, 8.6, -0.66], ["Ti", 0.84, 1, 10, 2.33, 2.39, 11.4, 1.46], ["B", 1.63, 1, 5, 2.22, 2.3, 9.2, -0.98], ["B", 0.69, 1, 5, 2.36, 2.39, 8.1, -0.59], ["B", -1.98, 1, 5, 2.33, 2.37, 8.0, -0.68], ["Ti", "bulk", null, 12, 2.38, 2.38, 10.3, 1.54], ["B", "bulk", null, 6, 2.38, 2.38, 7.6, -0.77]]}, "r²SCAN_other_forms": [{"repeat_in_coincidence_cells": 1, "boundary_energy_J_m2": 3.755, "excess_volume_A3_per_A2": 0.32}, {"repeat_in_coincidence_cells": 2, "boundary_energy_J_m2": 3.789, "excess_volume_A3_per_A2": 0.48}], "r²SCAN_structure": {"about": "The relaxed bicrystal, in Cartesian Å. One boundary lies at z = 12.87, and the other at about 0.", "cell": [[4.419, 0.0, 0.0], [1.035, 7.936, 0.0], [0.0, 0.0, 25.747]], "atoms": ["B 4.70 5.33 0.69", "B 4.70 3.58 0.77", "Ti 2.50 4.48 0.84", "B 0.26 0.05 1.63", "Ti 3.52 7.15 1.64", "B 1.30 6.30 1.72", "B 1.31 2.81 2.00", "Ti 3.53 1.95 2.22", "B 1.31 1.11 2.41", "B 2.35 5.56 2.90", "Ti 4.56 4.68 3.00", "B 2.34 3.82 3.08", "B 2.34 0.41 3.64", "Ti 1.18 7.46 3.79", "B 3.38 6.59 3.88", "B 3.38 3.12 4.31", "Ti 1.17 2.27 4.45", "B 3.38 1.40 4.58", "B 4.41 5.88 5.08", "Ti 2.20 5.01 5.19", "B 4.41 4.15 5.30", "B 4.41 0.70 5.81", "Ti 3.24 7.76 5.94", "B 1.03 6.90 6.06", "B 1.03 3.44 6.52", "Ti 3.24 2.58 6.64", "B 1.03 1.71 6.77", "B 2.06 6.19 7.27", "Ti 4.27 5.32 7.39", "B 2.06 4.46 7.50", "B 2.06 1.00 7.99", "Ti 4.27 0.12 8.11", "B 3.10 7.20 8.24", "B 3.10 3.75 8.71", "Ti 0.88 2.89 8.82", "B 3.10 2.01 8.95", "B 4.13 6.50 9.48", "Ti 1.91 5.62 9.61", "B 4.13 4.78 9.72", "B 4.13 1.30 10.17", "Ti 1.91 0.45 10.29", "B 5.17 7.48 10.45", "B 0.76 4.06 10.89", "Ti 2.94 3.21 10.92", "B 0.74 2.37 11.13", "B 1.80 6.76 11.69", "Ti 3.98 5.90 11.90", "B 1.72 4.99 12.12", "B 1.81 1.71 12.38", "Ti 4.03 0.79 12.43", "B 2.87 7.88 12.46", "B 0.75 2.60 13.56", "B 0.76 4.36 13.64", "Ti 2.95 3.45 13.72", "B 5.20 7.89 14.51", "Ti 1.93 0.78 14.52", "B 4.15 1.64 14.59", "B 4.14 5.13 14.87", "Ti 1.92 5.98 15.09", "B 4.15 6.82 15.28", "B 3.10 2.38 15.78", "Ti 0.89 3.26 15.87", "B 3.12 4.11 15.95", "B 3.12 7.53 16.51", "Ti 4.28 0.47 16.66", "B 2.08 1.34 16.76", "B 2.07 4.81 17.18", "Ti 4.29 5.67 17.32", "B 2.07 6.53 17.45", "B 1.04 2.06 17.96", "Ti 3.25 2.93 18.07", "B 1.05 3.79 18.18", "B 1.04 7.24 18.69", "Ti 2.22 0.17 18.82", "B 4.43 1.04 18.93", "B 4.43 4.50 19.39", "Ti 2.22 5.36 19.51", "B 4.43 6.22 19.65", "B 3.39 1.75 20.14", "Ti 1.18 2.61 20.26", "B 3.40 3.47 20.38", "B 3.40 6.94 20.86", "Ti 1.18 7.81 20.98", "B 2.36 0.74 21.12", "B 2.35 4.18 21.58", "Ti 4.57 5.05 21.69", "B 2.36 5.92 21.82", "B 1.33 1.44 22.36", "Ti 3.54 2.31 22.48", "B 1.33 3.16 22.59", "B 1.32 6.63 23.05", "Ti 3.55 7.48 23.17", "B 0.28 0.45 23.33", "B 4.70 3.88 23.77", "Ti 2.52 4.72 23.80", "B 4.71 5.57 24.00", "B 3.65 1.17 24.56", "Ti 1.47 2.03 24.77", "B 3.73 2.94 24.99", "B 3.65 6.23 25.26", "Ti 1.42 7.14 25.30", "B 2.59 0.06 25.33"]}, "run_times": ["search for the boundary's low forms, on the learned potential NEP89 (in LAMMPS) and the learned potential PET-MAD, 2 runs: 450 to 587 s each on 16 vCPUs (AMD EPYC, Intel Xeon).", "r²SCAN relaxation of the bulk, in our DFT code (3 atoms): 21 s on 16 vCPUs (AMD EPYC).", "r²SCAN relaxation of one form of the boundary, with single points of it and of the perfect crystal, in our DFT code, 3 runs (102 atoms): 414 to 436 s each on 16 vCPUs (Intel Xeon).", "r²SCAN relaxation of one form of the boundary, with single points of it and of the perfect crystal, in our DFT code (204 atoms): 1,425 s on 32 vCPUs (Intel Xeon).", "r²SCAN single points of the bicrystal and the perfect crystal, in our DFT code (102 atoms): 374 s on 32 vCPUs (AMD EPYC).", "search for the weakest cut, on the learned potential PET-MAD (102 atoms): 49 s on 16 vCPUs (Intel Xeon).", "r²SCAN relaxation and single point of the cleaved cell, in our DFT code (102 atoms): 394 s on 32 vCPUs (Intel Xeon).", "PBEsol relaxation of the bulk, in our DFT code (3 atoms): 17 s on 16 vCPUs (AMD EPYC).", "PBEsol single points of the bicrystal and the perfect crystal, in our DFT code (102 atoms): 22 s on one H100.", "PBEsol single point of the cleaved cell, in our DFT code (102 atoms): 19 s on one H100.", "RPBE relaxation of the bulk, in our DFT code (3 atoms): 17 s on 16 vCPUs (AMD EPYC).", "RPBE single points of the bicrystal and the perfect crystal, in our DFT code (102 atoms): 23 s on one H100.", "RPBE single point of the cleaved cell, in our DFT code (102 atoms): 23 s on one H100.", "r²SCAN single points of the bicrystal and the perfect crystal, in our DFT code, 2 runs (102 to 204 atoms): 46 to 58 s each on one H100.", "search for the perfect crystal's weakest flat cut, on the learned potential PET-MAD (60 atoms): 53 s on 8 vCPUs (AMD EPYC).", "r²SCAN relaxation and single point of the cleaved cell, in our DFT code (60 atoms): 36 s on one H100."]}